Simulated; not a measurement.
{"formula": "TiIrGa2", "space_group": "Cmcm", "property": "orbital make-up of the electronic states", "method": {"name": "r²SCAN, with Löwdin's projections of the states", "program": "our DFT code", "known_error": "In our tests on 61 crystals, our DFT code and VASP agreed within 0.05 eV on a centre and 1 point on a share nine times in ten, but another choice of orbitals often changes a share by 10 to 60% of itself, and typically moves a centre by 0.1 eV, or by 0.3 for an early metal's d and 0.7 for a metal's p."}, "notes": ["Our DFT code projects the states on free atoms' orbitals, made orthogonal by Löwdin's method, and our own script averages over energy, so counts and shares are approximate.", "A shell's centre is the mean energy of the middle 80% of its filled states, over all its element's atoms, and its marks are the means around their 10% and 90% points. Its count includes its share of the bonds, so a formally empty shell has one too.", "Energies are from the Fermi level, and states are counted down to −12 eV, or −17 for Ti 3d, Ga 4s and Ga 4p. A shell may have gaps between its marks, so its centre is a mean and needn't be a level. Weight in a distant band can pull a mark far out, and the centre too.", "Densities of states are of both spins, and are converged to about 5%, except beside narrow peaks and in dips. Those at the Fermi level are averaged over about 0.1 eV, so beside a steep edge they take in its tail.", "The rest of the states lies in shells that aren't named, such as most elements' outer s, or in no orbital, as between the atoms. Most metals' empty p shells aren't projected on, so their neighbours' counts and shares take in part of that weight.", "These states are calculated without spin–orbit coupling, which would split Ir 5d."], "values": {"filled_shells": {"Ti 3d": {"electrons_per_atom": 2.8, "centre_eV": -1.75, "lower_mark_eV": -5.1, "upper_mark_eV": -0.2}, "Ir 5d": {"electrons_per_atom": 8.0, "centre_eV": -3.05, "lower_mark_eV": -5.2, "upper_mark_eV": -1.2}, "Ga 4s": {"electrons_per_atom": 1.1, "centre_eV": -7.32, "lower_mark_eV": -10.0, "upper_mark_eV": -2.7}, "Ga 4p": {"electrons_per_atom": 2.3, "centre_eV": -3.75, "lower_mark_eV": -8.1, "upper_mark_eV": -0.7}}, "states_at_the_fermi_level_per_eV_per_atom": 0.41, "mean_states_per_eV_per_atom_in_ranges_from_the_fermi_level": {"−1.5 to 0 eV": 0.65, "−0.3 to 0 eV": 0.6, "0 to 0.3 eV": 0.35, "0 to 1.5 eV": 0.78}, "shares_at_the_fermi_level_percent": {"Ti 3d": 56, "Ir 5d": 20, "Ga 4p": 18, "Ga 4s": 2, "the rest": 4}, "states_at_the_fermi_level_per_eV_per_atom_of_its_element": {"Ti 3d": 0.93, "Ir 5d": 0.33, "Ga 4s": 0.014, "Ga 4p": 0.15}}, "structure": {"cell": {"a": 4.145, "b": 9.428, "c": 6.37}, "sites": [["Ti", "4c", 0, 0.0842, 0.25], ["Ir", "4c", 0, 0.803, 0.25], ["Ga", "8f", 0, 0.3705, 0.0438]], "relaxed_in": "r²SCAN", "starting_structure": "a guess, made by putting other elements into a known structure and scaling its cell"}, "ground_state": {"method": "r²SCAN", "program": "our DFT code", "energy_above_hull_meV_per_atom": 111, "magnetic_order": "none"}, "notes_on_the_results": {"notes": ["Within 1.5 eV of the Fermi level the density of states, per eV and atom and averaged over about 0.1 eV, is highest (1.58) at +1.45 eV. Within 1.5 eV of the Fermi level it is lowest (0.26) at +0.40 eV."]}, "run_times": {"this_property": ["Our DFT code, r²SCAN single point with density of states (8 atoms, 486 k-points, 3,179-point k-mesh for the density of states): 24 s on 16 vCPUs (AMD EPYC)."]}}